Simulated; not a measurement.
{"series": "Thermal ALD from Ni(CH2CHCH2)Cp and SiH2I2", "what_changes": "the film or its face", "about": "These values are gathered from the members' own records, and the series may have further members that aren't given here. A pair of members is compared in the methods that have both. The methods disagree on it if two put it in opposite orders, each by more than any stated margin, and it's otherwise too close to tell if one is within that margin. Signs are counted likewise. A percentage is null where the mean size is within the margin. Agreement between methods doesn't show that they're right.", "quantities": [{"quantity": "the lowest temperature at which the film grows, limited or not, in K", "methods_and_checks": ["Our own mean-field simulations of thermal ALD on one face of the film, every 25 °C from 50 to 650 °C, with rate constants from plane-wave DFT: rev-vdW-DF2's structures and vibrations, and each functional's single points. Doses are 10 Pa of the precursor for 2 s and 100 Pa of each co-reactant for 10 s. optB88-vdW is close kin to rev-vdW-DF2, and RPBE has no dispersion, which can give a molecule a false barrier to landing. The model has only the film's own surface and buries free carbon only where a quantity says so, so it can miss the decomposition that ends a real window. It assumes that by-products never return, so that an uphill cycle can run, that a dose of Si or B limits itself, and that just one layer of a compound film can react in a cycle, and mixes freely. It also assumes that H and a co-reactant's own species don't crowd the precursor's, though in DFT's layers they do. Many windows rest on that, so a note gives rev-vdW-DF2's value with shared crowding where it differs. Each cycle has its own list of steps, whose choice can change a carbon-bearing precursor's growth hundreds of times, and decide whether there is any. A full layer can jam, since a step's products need their whole size in it, which can give a false lack of growth. Growth can be very sensitive to those sizes: making one residue 7% smaller cut one cycle's a hundredfold, and giving fragments that differ only in H their own sizes, in place of one, moved some onsets by over 200 K, in several functionals alike. Growth counts as the film's where it's near its composition, the precursor doesn't go on depositing with its residues, and no one foreign solid stays favoured, with over one atom a nm² of its foreign elements on the face, through all the doses (in unlimited growth, the precursor's) of the last cycle, or of most of the last ones where they swing. One usually is after some dose, so a real film may be impure. Growth doesn't count as self-limited where a longer dose of the precursor, or of a co-reactant with Al or Zn, was found to raise the deposit steeply, to several layers. All four functionals put every checked deposition from a halide, a carbonyl or RuO4 too far uphill, by about half of its enthalpy's mean size, so a lack of growth, or etching, may be false even where they agree. This model missed our pass mark against published processes (70% of each outcome right, and temperatures within 50 K, better than guessing their median and 75% in order). So did an earlier version, whose cases guided its changes. It ran at its own doses, on flat faces, and is fitted to no case, but wasn't built blind to any. Growth counted, self-limited or not, at any temperature that the paper tried, unless one foreign solid stayed favoured. The figures are rev-vdW-DF2's. Its new cases are too few for a pass. Of 6 processes that grew the metal, it grew it in 3, but all of those are just old cases with one more dose. In 6 that grew an oxide or a nitride, it grew no metal, but nothing else either. For 7 precursors, its temperatures of decomposition were a mean 219 K from the published ones (42% of the absolute temperature; +162 K with its sign), or 120 K (23%; +40 K) if their carbon can become graphite, against 85 K for guessing their median. Many of the published ones are only upper bounds, and one is disputed. On the old cases, which are no test of the changes, it grew the metal in 19 of the 24 that did (RPBE in 4, and rev-vdW-DF2 in 2 if every adsorbate crowds every other), and wrongly in 3 of the 11 that didn't. It was off by 78 K (16%; +58 K) in 18 lowest reported temperatures of growth, against 47 K for guessing, and by 267 K (50%; +255 K) in 8 of decomposition, or 126 K (24%; +37 K) with graphite, against 86 K. Temperatures outside 50 to 650 °C count as those ends, and without graphite 9 of the 15 precursors didn't decompose below 650 °C. Most of the processes that grew the metal burn the ligands of Ru, Rh or Ir, and none confirms the model's growth from a chloride, or of a silicide or an aluminide. The model also missed our pass mark on published processes for Co, Cu, Ni, Pt, W and four nitrides, with no silicide or aluminide among them. They were listed beforehand, but the model was then changed after runs on closely related cycles, and a few weren't calculated. In rev-vdW-DF2 it grew the metal in 13 of 15 that did (7 if every adsorbate crowds every other, and 4 in RPBE), though two of those were only a Cu precursor's own decomposition. The count stayed at 13 until more of nitrogen's steps were added, which made it 14, but that came after these results had been seen, so the gain is no test. It grew the metal in just 2 of 12 more that had been set aside as poorer tests. It grew a conducting nitride in 2 of 10 that did, and only from 450 °C. Of 28 that gave an oxide, another nitride or nothing, it wrongly grew the conductor in 11 (4 with that crowding), and nothing in 14. With O₂ or O₃ as the only co-reactant, all 12 processes of Co, Cu, Ni and W really gave oxides, but it gave the metal in 7. It was off by a mean 122 K (23% of the absolute temperature; +89 K with its sign) in 11 lowest reported temperatures of growth, most of all on the nitrides, against 79 K for guessing their median. In 11 temperatures of decomposition, many only bounds and none on Cu or Ni, it was off by 264 K (51%; +264 K), or 135 K (26%; +84 K) with graphite, against 66 K. Those figures count as 650 °C the 2 that didn't grow below that, and the 7 that didn't decompose (1 with graphite)."], "members": [{"member": "NiSi(010)", "note": "None up to 923 K in rev-vdW-DF2, r²SCAN+rVV10 and optB88-vdW. The cycles already deposit from 473 K in optB88-vdW (solid C) and 523 K in RPBE (solid C), and only the favouring of that solid keeps this from counting. How much of it would form wasn't calculated. Any metal from the precursor by itself grows at this compound face's rates, though it would soon cover the face, so such growth may be false. As the precursor lands, a ligand already lets go of much of its hold on the metal, so its binding includes that, and its first barriers aren't those of the whole molecule. Whether a search finds such a form is partly chance, and can make similar precursors' binding differ by over 2 eV. The precursor's carbon has no sink in the model's main runs, so any that stays shuts the face, and limits the growth by assumption. A lack of deposition by the precursor alone, or a window's upper end, is therefore no sign that it's stable. In the other limit, if its carbon can also become graphite with no barrier, which may be too easy, the precursor alone first goes on depositing at 175 °C in rev-vdW-DF2. Only bare C atoms and chains become graphite, so any other fragments can jam the face, and delay that by over 100 K. Growth counts as self-limited at 450 to 475 °C in RPBE, though it's unlimited at a lower temperature. Only thresholds tell the two apart, so it may still rise in step with the dose. In rev-vdW-DF2 at 375 to 400 °C a dose converts or removes nearly all of the main solid in the one layer within reach, so with a deeper reach it might go on. Near or below the simulated amounts of Ni*, DFT's layers rebuild the face or react, so their saturation is unsure, and a real face may go on reacting.", "RPBE": 723.0}, {"member": "NiSi(111)", "note": "None up to 923 K in rev-vdW-DF2, r²SCAN+rVV10, optB88-vdW and RPBE. The cycles already deposit from 523 K in optB88-vdW (solid C), and only the favouring of that solid keeps this from counting. How much of it would form wasn't calculated. The precursor's carbon has no sink in the model's main runs, so any that stays shuts the face, and limits the growth by assumption. A lack of deposition by the precursor alone, or a window's upper end, is therefore no sign that it's stable. In the other limit, if its carbon can also become graphite with no barrier, which may be too easy, the precursor alone still stops up to 650 °C in rev-vdW-DF2. Other residues, or fragments that don't reach bare C, can still shut the face, so that is no sign of stability either. "}, {"member": "NiSi₂(111)", "note": "None up to 923 K in r²SCAN+rVV10 and RPBE. With shared crowding, 923 K. The cycles already deposit from 748 K in r²SCAN+rVV10 (solid C) and 623 K in optB88-vdW (solid SiC), and only the favouring of that solid keeps this from counting. How much of it would form wasn't calculated. At 375 °C rev-vdW-DF2 favours solid C after Ni(CH2CHCH2)Cp, by 1.24 eV an atom. The model keeps such atoms on top, for another dose to remove, so a real film may be less pure, or that solid. Any metal from the precursor by itself grows at this compound face's rates, though it would soon cover the face, so such growth may be false. The precursor's carbon has no sink in the model's main runs, so any that stays shuts the face, and limits the growth by assumption. A lack of deposition by the precursor alone, or a window's upper end, is therefore no sign that it's stable. In the other limit, if its carbon can also become graphite with no barrier, which may be too easy, the precursor alone first goes on depositing at 550 °C in rev-vdW-DF2. Only bare C atoms and chains become graphite, so any other fragments can jam the face, and delay that by over 100 K. In rev-vdW-DF2 at 325 °C a dose converts or removes nearly all of the main solid in the one layer within reach, so with a deeper reach it might go on.", "rev-vdW-DF2": 648.0, "optB88-vdW": 923.0}, {"member": "δ-Ni₂Si(100)", "note": "None up to 923 K in rev-vdW-DF2, r²SCAN+rVV10, optB88-vdW and RPBE. Any metal from the precursor by itself grows at this compound face's rates, though it would soon cover the face, so such growth may be false. As the precursor lands, a ligand already lets go of much of its hold on the metal, so its binding includes that, and its first barriers aren't those of the whole molecule. Whether a search finds such a form is partly chance, and can make similar precursors' binding differ by over 2 eV. The precursor's carbon has no sink in the model's main runs, so any that stays shuts the face, and limits the growth by assumption. A lack of deposition by the precursor alone, or a window's upper end, is therefore no sign that it's stable. In the other limit, if its carbon can also become graphite with no barrier, which may be too easy, the precursor alone first goes on depositing at 475 °C in rev-vdW-DF2. Only bare C atoms and chains become graphite, so any other fragments can jam the face, and delay that by over 100 K. Near or below the simulated amounts of Si*, DFT's layers rebuild the face or react, so their saturation is unsure, and a real face may go on reacting."}]}, {"quantity": "the lowest temperature at which the precursor by itself goes on depositing its metal, or a carbide, nitride, oxide or phosphide of it, in K", "methods_and_checks": ["Our own mean-field simulations of thermal ALD on one face of the film, every 25 °C from 50 to 650 °C, with rate constants from plane-wave DFT: rev-vdW-DF2's structures and vibrations, and each functional's single points. Doses are 10 Pa of the precursor for 2 s and 100 Pa of each co-reactant for 10 s. optB88-vdW is close kin to rev-vdW-DF2, and RPBE has no dispersion, which can give a molecule a false barrier to landing. The model has only the film's own surface and buries free carbon only where a quantity says so, so it can miss the decomposition that ends a real window. It assumes that by-products never return, so that an uphill cycle can run, that a dose of Si or B limits itself, and that just one layer of a compound film can react in a cycle, and mixes freely. It also assumes that H and a co-reactant's own species don't crowd the precursor's, though in DFT's layers they do. Many windows rest on that, so a note gives rev-vdW-DF2's value with shared crowding where it differs. Each cycle has its own list of steps, whose choice can change a carbon-bearing precursor's growth hundreds of times, and decide whether there is any. A full layer can jam, since a step's products need their whole size in it, which can give a false lack of growth. Growth can be very sensitive to those sizes: making one residue 7% smaller cut one cycle's a hundredfold, and giving fragments that differ only in H their own sizes, in place of one, moved some onsets by over 200 K, in several functionals alike. Growth counts as the film's where it's near its composition, the precursor doesn't go on depositing with its residues, and no one foreign solid stays favoured, with over one atom a nm² of its foreign elements on the face, through all the doses (in unlimited growth, the precursor's) of the last cycle, or of most of the last ones where they swing. One usually is after some dose, so a real film may be impure. Growth doesn't count as self-limited where a longer dose of the precursor, or of a co-reactant with Al or Zn, was found to raise the deposit steeply, to several layers. All four functionals put every checked deposition from a halide, a carbonyl or RuO4 too far uphill, by about half of its enthalpy's mean size, so a lack of growth, or etching, may be false even where they agree. This model missed our pass mark against published processes (70% of each outcome right, and temperatures within 50 K, better than guessing their median and 75% in order). So did an earlier version, whose cases guided its changes. It ran at its own doses, on flat faces, and is fitted to no case, but wasn't built blind to any. Growth counted, self-limited or not, at any temperature that the paper tried, unless one foreign solid stayed favoured. The figures are rev-vdW-DF2's. Its new cases are too few for a pass. Of 6 processes that grew the metal, it grew it in 3, but all of those are just old cases with one more dose. In 6 that grew an oxide or a nitride, it grew no metal, but nothing else either. For 7 precursors, its temperatures of decomposition were a mean 219 K from the published ones (42% of the absolute temperature; +162 K with its sign), or 120 K (23%; +40 K) if their carbon can become graphite, against 85 K for guessing their median. Many of the published ones are only upper bounds, and one is disputed. On the old cases, which are no test of the changes, it grew the metal in 19 of the 24 that did (RPBE in 4, and rev-vdW-DF2 in 2 if every adsorbate crowds every other), and wrongly in 3 of the 11 that didn't. It was off by 78 K (16%; +58 K) in 18 lowest reported temperatures of growth, against 47 K for guessing, and by 267 K (50%; +255 K) in 8 of decomposition, or 126 K (24%; +37 K) with graphite, against 86 K. Temperatures outside 50 to 650 °C count as those ends, and without graphite 9 of the 15 precursors didn't decompose below 650 °C. Most of the processes that grew the metal burn the ligands of Ru, Rh or Ir, and none confirms the model's growth from a chloride, or of a silicide or an aluminide. The model also missed our pass mark on published processes for Co, Cu, Ni, Pt, W and four nitrides, with no silicide or aluminide among them. They were listed beforehand, but the model was then changed after runs on closely related cycles, and a few weren't calculated. In rev-vdW-DF2 it grew the metal in 13 of 15 that did (7 if every adsorbate crowds every other, and 4 in RPBE), though two of those were only a Cu precursor's own decomposition. The count stayed at 13 until more of nitrogen's steps were added, which made it 14, but that came after these results had been seen, so the gain is no test. It grew the metal in just 2 of 12 more that had been set aside as poorer tests. It grew a conducting nitride in 2 of 10 that did, and only from 450 °C. Of 28 that gave an oxide, another nitride or nothing, it wrongly grew the conductor in 11 (4 with that crowding), and nothing in 14. With O₂ or O₃ as the only co-reactant, all 12 processes of Co, Cu, Ni and W really gave oxides, but it gave the metal in 7. It was off by a mean 122 K (23% of the absolute temperature; +89 K with its sign) in 11 lowest reported temperatures of growth, most of all on the nitrides, against 79 K for guessing their median. In 11 temperatures of decomposition, many only bounds and none on Cu or Ni, it was off by 264 K (51%; +264 K), or 135 K (26%; +84 K) with graphite, against 66 K. Those figures count as 650 °C the 2 that didn't grow below that, and the 7 that didn't decompose (1 with graphite)."], "members": [{"member": "NiSi(010)", "note": "With shared crowding, 598 K. Any metal from the precursor by itself grows at this compound face's rates, though it would soon cover the face, so such growth may be false. As the precursor lands, a ligand already lets go of much of its hold on the metal, so its binding includes that, and its first barriers aren't those of the whole molecule. Whether a search finds such a form is partly chance, and can make similar precursors' binding differ by over 2 eV. The precursor's carbon has no sink in the model's main runs, so any that stays shuts the face, and limits the growth by assumption. A lack of deposition by the precursor alone, or a window's upper end, is therefore no sign that it's stable. In the other limit, if its carbon can also become graphite with no barrier, which may be too easy, the precursor alone first goes on depositing at 175 °C in rev-vdW-DF2. Only bare C atoms and chains become graphite, so any other fragments can jam the face, and delay that by over 100 K. Near or below the simulated amounts of Ni*, DFT's layers rebuild the face or react, so their saturation is unsure, and a real face may go on reacting.", "rev-vdW-DF2": 798.0, "r²SCAN+rVV10": 873.0, "optB88-vdW": 773.0, "RPBE": 548.0}, {"member": "NiSi(111)", "note": "No temperature can be given in rev-vdW-DF2, r²SCAN+rVV10, optB88-vdW and RPBE. The precursor's carbon has no sink in the model's main runs, so any that stays shuts the face, and limits the growth by assumption. A lack of deposition by the precursor alone, or a window's upper end, is therefore no sign that it's stable. In the other limit, if its carbon can also become graphite with no barrier, which may be too easy, the precursor alone still stops up to 650 °C in rev-vdW-DF2. Other residues, or fragments that don't reach bare C, can still shut the face, so that is no sign of stability either."}, {"member": "NiSi₂(111)", "note": "No temperature can be given in RPBE. With shared crowding, 823 K. Any metal from the precursor by itself grows at this compound face's rates, though it would soon cover the face, so such growth may be false. The precursor's carbon has no sink in the model's main runs, so any that stays shuts the face, and limits the growth by assumption. A lack of deposition by the precursor alone, or a window's upper end, is therefore no sign that it's stable. In the other limit, if its carbon can also become graphite with no barrier, which may be too easy, the precursor alone first goes on depositing at 550 °C in rev-vdW-DF2. Only bare C atoms and chains become graphite, so any other fragments can jam the face, and delay that by over 100 K.", "rev-vdW-DF2": 873.0, "r²SCAN+rVV10": 898.0, "optB88-vdW": 873.0}, {"member": "δ-Ni₂Si(100)", "note": "No temperature can be given in rev-vdW-DF2, optB88-vdW and RPBE. With shared crowding, 673 K. Any metal from the precursor by itself grows at this compound face's rates, though it would soon cover the face, so such growth may be false. As the precursor lands, a ligand already lets go of much of its hold on the metal, so its binding includes that, and its first barriers aren't those of the whole molecule. Whether a search finds such a form is partly chance, and can make similar precursors' binding differ by over 2 eV. The precursor's carbon has no sink in the model's main runs, so any that stays shuts the face, and limits the growth by assumption. A lack of deposition by the precursor alone, or a window's upper end, is therefore no sign that it's stable. In the other limit, if its carbon can also become graphite with no barrier, which may be too easy, the precursor alone first goes on depositing at 475 °C in rev-vdW-DF2. Only bare C atoms and chains become graphite, so any other fragments can jam the face, and delay that by over 100 K.", "r²SCAN+rVV10": 873.0}], "agreement": {"margin": 25.0, "all methods but RPBE": {"on_each_member's_sign": {"agree": 2, "disagree": 0}, "on_each_pair's_order": {"agree": 0, "disagree": 0, "too_close_to_tell": 1}}, "all methods": {"on_each_member's_sign": {"agree": 2, "disagree": 0}, "on_each_pair's_order": {"agree": 0, "disagree": 0, "too_close_to_tell": 1}}, "rev-vdW-DF2 against r²SCAN+rVV10": {"on_each_member's_sign": {"agree": 2, "disagree": 0}, "on_each_pair's_order": {"agree": 0, "disagree": 0, "too_close_to_tell": 1}, "mean_difference": -50.0, "mean_absolute_difference_as_percent_of_the_mean_size": 5.6, "mean_absolute_difference_in_changes_between_members_as_percent_of_their_mean_size": null}, "optB88-vdW against r²SCAN+rVV10": {"on_each_member's_sign": {"agree": 2, "disagree": 0}, "on_each_pair's_order": {"agree": 0, "disagree": 0, "too_close_to_tell": 1}, "mean_difference": -62.5, "mean_absolute_difference_as_percent_of_the_mean_size": 7.1, "mean_absolute_difference_in_changes_between_members_as_percent_of_their_mean_size": null}}}, {"quantity": "the lowest temperature at which one dose of the precursor by itself leaves a C atom a nm² in broken ligands, in K", "methods_and_checks": ["Our own mean-field simulations of thermal ALD on one face of the film, every 25 °C from 50 to 650 °C, with rate constants from plane-wave DFT: rev-vdW-DF2's structures and vibrations, and each functional's single points. Doses are 10 Pa of the precursor for 2 s and 100 Pa of each co-reactant for 10 s. optB88-vdW is close kin to rev-vdW-DF2, and RPBE has no dispersion, which can give a molecule a false barrier to landing. The model has only the film's own surface and buries free carbon only where a quantity says so, so it can miss the decomposition that ends a real window. It assumes that by-products never return, so that an uphill cycle can run, that a dose of Si or B limits itself, and that just one layer of a compound film can react in a cycle, and mixes freely. It also assumes that H and a co-reactant's own species don't crowd the precursor's, though in DFT's layers they do. Many windows rest on that, so a note gives rev-vdW-DF2's value with shared crowding where it differs. Each cycle has its own list of steps, whose choice can change a carbon-bearing precursor's growth hundreds of times, and decide whether there is any. A full layer can jam, since a step's products need their whole size in it, which can give a false lack of growth. Growth can be very sensitive to those sizes: making one residue 7% smaller cut one cycle's a hundredfold, and giving fragments that differ only in H their own sizes, in place of one, moved some onsets by over 200 K, in several functionals alike. Growth counts as the film's where it's near its composition, the precursor doesn't go on depositing with its residues, and no one foreign solid stays favoured, with over one atom a nm² of its foreign elements on the face, through all the doses (in unlimited growth, the precursor's) of the last cycle, or of most of the last ones where they swing. One usually is after some dose, so a real film may be impure. Growth doesn't count as self-limited where a longer dose of the precursor, or of a co-reactant with Al or Zn, was found to raise the deposit steeply, to several layers. All four functionals put every checked deposition from a halide, a carbonyl or RuO4 too far uphill, by about half of its enthalpy's mean size, so a lack of growth, or etching, may be false even where they agree. This model missed our pass mark against published processes (70% of each outcome right, and temperatures within 50 K, better than guessing their median and 75% in order). So did an earlier version, whose cases guided its changes. It ran at its own doses, on flat faces, and is fitted to no case, but wasn't built blind to any. Growth counted, self-limited or not, at any temperature that the paper tried, unless one foreign solid stayed favoured. The figures are rev-vdW-DF2's. Its new cases are too few for a pass. Of 6 processes that grew the metal, it grew it in 3, but all of those are just old cases with one more dose. In 6 that grew an oxide or a nitride, it grew no metal, but nothing else either. For 7 precursors, its temperatures of decomposition were a mean 219 K from the published ones (42% of the absolute temperature; +162 K with its sign), or 120 K (23%; +40 K) if their carbon can become graphite, against 85 K for guessing their median. Many of the published ones are only upper bounds, and one is disputed. On the old cases, which are no test of the changes, it grew the metal in 19 of the 24 that did (RPBE in 4, and rev-vdW-DF2 in 2 if every adsorbate crowds every other), and wrongly in 3 of the 11 that didn't. It was off by 78 K (16%; +58 K) in 18 lowest reported temperatures of growth, against 47 K for guessing, and by 267 K (50%; +255 K) in 8 of decomposition, or 126 K (24%; +37 K) with graphite, against 86 K. Temperatures outside 50 to 650 °C count as those ends, and without graphite 9 of the 15 precursors didn't decompose below 650 °C. Most of the processes that grew the metal burn the ligands of Ru, Rh or Ir, and none confirms the model's growth from a chloride, or of a silicide or an aluminide. The model also missed our pass mark on published processes for Co, Cu, Ni, Pt, W and four nitrides, with no silicide or aluminide among them. They were listed beforehand, but the model was then changed after runs on closely related cycles, and a few weren't calculated. In rev-vdW-DF2 it grew the metal in 13 of 15 that did (7 if every adsorbate crowds every other, and 4 in RPBE), though two of those were only a Cu precursor's own decomposition. The count stayed at 13 until more of nitrogen's steps were added, which made it 14, but that came after these results had been seen, so the gain is no test. It grew the metal in just 2 of 12 more that had been set aside as poorer tests. It grew a conducting nitride in 2 of 10 that did, and only from 450 °C. Of 28 that gave an oxide, another nitride or nothing, it wrongly grew the conductor in 11 (4 with that crowding), and nothing in 14. With O₂ or O₃ as the only co-reactant, all 12 processes of Co, Cu, Ni and W really gave oxides, but it gave the metal in 7. It was off by a mean 122 K (23% of the absolute temperature; +89 K with its sign) in 11 lowest reported temperatures of growth, most of all on the nitrides, against 79 K for guessing their median. In 11 temperatures of decomposition, many only bounds and none on Cu or Ni, it was off by 264 K (51%; +264 K), or 135 K (26%; +84 K) with graphite, against 66 K. Those figures count as 650 °C the 2 that didn't grow below that, and the 7 that didn't decompose (1 with graphite)."], "members": [{"member": "NiSi(010)", "note": "Perhaps lower in rev-vdW-DF2, r²SCAN+rVV10, optB88-vdW and RPBE. With shared crowding, 348 K. Any metal from the precursor by itself grows at this compound face's rates, though it would soon cover the face, so such growth may be false. As the precursor lands, a ligand already lets go of much of its hold on the metal, so its binding includes that, and its first barriers aren't those of the whole molecule. Whether a search finds such a form is partly chance, and can make similar precursors' binding differ by over 2 eV. The precursor's carbon has no sink in the model's main runs, so any that stays shuts the face, and limits the growth by assumption. A lack of deposition by the precursor alone, or a window's upper end, is therefore no sign that it's stable. In the other limit, if its carbon can also become graphite with no barrier, which may be too easy, the precursor alone first goes on depositing at 175 °C in rev-vdW-DF2. Only bare C atoms and chains become graphite, so any other fragments can jam the face, and delay that by over 100 K. Near or below the simulated amounts of Ni*, DFT's layers rebuild the face or react, so their saturation is unsure, and a real face may go on reacting.", "rev-vdW-DF2": 323.0, "r²SCAN+rVV10": 323.0, "optB88-vdW": 323.0, "RPBE": 323.0}, {"member": "NiSi(111)", "note": "Perhaps lower in rev-vdW-DF2, r²SCAN+rVV10 and optB88-vdW. With shared crowding, 473 K. The precursor's carbon has no sink in the model's main runs, so any that stays shuts the face, and limits the growth by assumption. A lack of deposition by the precursor alone, or a window's upper end, is therefore no sign that it's stable. In the other limit, if its carbon can also become graphite with no barrier, which may be too easy, the precursor alone still stops up to 650 °C in rev-vdW-DF2. Other residues, or fragments that don't reach bare C, can still shut the face, so that is no sign of stability either.", "rev-vdW-DF2": 323.0, "r²SCAN+rVV10": 323.0, "optB88-vdW": 323.0, "RPBE": 448.0}, {"member": "NiSi₂(111)", "note": "Perhaps lower in rev-vdW-DF2, r²SCAN+rVV10, optB88-vdW and RPBE. With shared crowding, 448 K. Any metal from the precursor by itself grows at this compound face's rates, though it would soon cover the face, so such growth may be false. The precursor's carbon has no sink in the model's main runs, so any that stays shuts the face, and limits the growth by assumption. A lack of deposition by the precursor alone, or a window's upper end, is therefore no sign that it's stable. In the other limit, if its carbon can also become graphite with no barrier, which may be too easy, the precursor alone first goes on depositing at 550 °C in rev-vdW-DF2. Only bare C atoms and chains become graphite, so any other fragments can jam the face, and delay that by over 100 K.", "rev-vdW-DF2": 323.0, "r²SCAN+rVV10": 323.0, "optB88-vdW": 323.0, "RPBE": 323.0}, {"member": "δ-Ni₂Si(100)", "note": "Perhaps lower in rev-vdW-DF2, r²SCAN+rVV10, optB88-vdW and RPBE. Any metal from the precursor by itself grows at this compound face's rates, though it would soon cover the face, so such growth may be false. As the precursor lands, a ligand already lets go of much of its hold on the metal, so its binding includes that, and its first barriers aren't those of the whole molecule. Whether a search finds such a form is partly chance, and can make similar precursors' binding differ by over 2 eV. The precursor's carbon has no sink in the model's main runs, so any that stays shuts the face, and limits the growth by assumption. A lack of deposition by the precursor alone, or a window's upper end, is therefore no sign that it's stable. In the other limit, if its carbon can also become graphite with no barrier, which may be too easy, the precursor alone first goes on depositing at 475 °C in rev-vdW-DF2. Only bare C atoms and chains become graphite, so any other fragments can jam the face, and delay that by over 100 K.", "rev-vdW-DF2": 323.0, "r²SCAN+rVV10": 323.0, "optB88-vdW": 323.0, "RPBE": 323.0}], "agreement": {"margin": 25.0, "all methods but RPBE": {"on_each_member's_sign": {"agree": 4, "disagree": 0}, "on_each_pair's_order": {"agree": 0, "disagree": 0, "too_close_to_tell": 6}}, "all methods": {"on_each_member's_sign": {"agree": 4, "disagree": 0}, "on_each_pair's_order": {"agree": 0, "disagree": 0, "too_close_to_tell": 6}}, "r²SCAN+rVV10 against rev-vdW-DF2": {"on_each_member's_sign": {"agree": 4, "disagree": 0}, "on_each_pair's_order": {"agree": 0, "disagree": 0, "too_close_to_tell": 6}, "mean_difference": 0.0, "mean_absolute_difference_as_percent_of_the_mean_size": 0.0, "mean_absolute_difference_in_changes_between_members_as_percent_of_their_mean_size": null}, "optB88-vdW against rev-vdW-DF2": {"on_each_member's_sign": {"agree": 4, "disagree": 0}, "on_each_pair's_order": {"agree": 0, "disagree": 0, "too_close_to_tell": 6}, "mean_difference": 0.0, "mean_absolute_difference_as_percent_of_the_mean_size": 0.0, "mean_absolute_difference_in_changes_between_members_as_percent_of_their_mean_size": null}, "RPBE against rev-vdW-DF2": {"on_each_member's_sign": {"agree": 4, "disagree": 0}, "on_each_pair's_order": {"agree": 0, "disagree": 0, "too_close_to_tell": 6}, "mean_difference": 31.2, "mean_absolute_difference_as_percent_of_the_mean_size": 9.7, "mean_absolute_difference_in_changes_between_members_as_percent_of_their_mean_size": null}}}, {"quantity": "the lowest temperature at which the precursor by itself goes on depositing if its carbon can also become graphite with no barrier, in K", "methods_and_checks": ["Our own mean-field simulations of thermal ALD on one face of the film, every 25 °C from 50 to 650 °C, with rate constants from plane-wave DFT: rev-vdW-DF2's structures and vibrations, and each functional's single points. Doses are 10 Pa of the precursor for 2 s and 100 Pa of each co-reactant for 10 s. optB88-vdW is close kin to rev-vdW-DF2, and RPBE has no dispersion, which can give a molecule a false barrier to landing. The model has only the film's own surface and buries free carbon only where a quantity says so, so it can miss the decomposition that ends a real window. It assumes that by-products never return, so that an uphill cycle can run, that a dose of Si or B limits itself, and that just one layer of a compound film can react in a cycle, and mixes freely. It also assumes that H and a co-reactant's own species don't crowd the precursor's, though in DFT's layers they do. Many windows rest on that, so a note gives rev-vdW-DF2's value with shared crowding where it differs. Each cycle has its own list of steps, whose choice can change a carbon-bearing precursor's growth hundreds of times, and decide whether there is any. A full layer can jam, since a step's products need their whole size in it, which can give a false lack of growth. Growth can be very sensitive to those sizes: making one residue 7% smaller cut one cycle's a hundredfold, and giving fragments that differ only in H their own sizes, in place of one, moved some onsets by over 200 K, in several functionals alike. Growth counts as the film's where it's near its composition, the precursor doesn't go on depositing with its residues, and no one foreign solid stays favoured, with over one atom a nm² of its foreign elements on the face, through all the doses (in unlimited growth, the precursor's) of the last cycle, or of most of the last ones where they swing. One usually is after some dose, so a real film may be impure. Growth doesn't count as self-limited where a longer dose of the precursor, or of a co-reactant with Al or Zn, was found to raise the deposit steeply, to several layers. All four functionals put every checked deposition from a halide, a carbonyl or RuO4 too far uphill, by about half of its enthalpy's mean size, so a lack of growth, or etching, may be false even where they agree. This model missed our pass mark against published processes (70% of each outcome right, and temperatures within 50 K, better than guessing their median and 75% in order). So did an earlier version, whose cases guided its changes. It ran at its own doses, on flat faces, and is fitted to no case, but wasn't built blind to any. Growth counted, self-limited or not, at any temperature that the paper tried, unless one foreign solid stayed favoured. The figures are rev-vdW-DF2's. Its new cases are too few for a pass. Of 6 processes that grew the metal, it grew it in 3, but all of those are just old cases with one more dose. In 6 that grew an oxide or a nitride, it grew no metal, but nothing else either. For 7 precursors, its temperatures of decomposition were a mean 219 K from the published ones (42% of the absolute temperature; +162 K with its sign), or 120 K (23%; +40 K) if their carbon can become graphite, against 85 K for guessing their median. Many of the published ones are only upper bounds, and one is disputed. On the old cases, which are no test of the changes, it grew the metal in 19 of the 24 that did (RPBE in 4, and rev-vdW-DF2 in 2 if every adsorbate crowds every other), and wrongly in 3 of the 11 that didn't. It was off by 78 K (16%; +58 K) in 18 lowest reported temperatures of growth, against 47 K for guessing, and by 267 K (50%; +255 K) in 8 of decomposition, or 126 K (24%; +37 K) with graphite, against 86 K. Temperatures outside 50 to 650 °C count as those ends, and without graphite 9 of the 15 precursors didn't decompose below 650 °C. Most of the processes that grew the metal burn the ligands of Ru, Rh or Ir, and none confirms the model's growth from a chloride, or of a silicide or an aluminide. The model also missed our pass mark on published processes for Co, Cu, Ni, Pt, W and four nitrides, with no silicide or aluminide among them. They were listed beforehand, but the model was then changed after runs on closely related cycles, and a few weren't calculated. In rev-vdW-DF2 it grew the metal in 13 of 15 that did (7 if every adsorbate crowds every other, and 4 in RPBE), though two of those were only a Cu precursor's own decomposition. The count stayed at 13 until more of nitrogen's steps were added, which made it 14, but that came after these results had been seen, so the gain is no test. It grew the metal in just 2 of 12 more that had been set aside as poorer tests. It grew a conducting nitride in 2 of 10 that did, and only from 450 °C. Of 28 that gave an oxide, another nitride or nothing, it wrongly grew the conductor in 11 (4 with that crowding), and nothing in 14. With O₂ or O₃ as the only co-reactant, all 12 processes of Co, Cu, Ni and W really gave oxides, but it gave the metal in 7. It was off by a mean 122 K (23% of the absolute temperature; +89 K with its sign) in 11 lowest reported temperatures of growth, most of all on the nitrides, against 79 K for guessing their median. In 11 temperatures of decomposition, many only bounds and none on Cu or Ni, it was off by 264 K (51%; +264 K), or 135 K (26%; +84 K) with graphite, against 66 K. Those figures count as 650 °C the 2 that didn't grow below that, and the 7 that didn't decompose (1 with graphite)."], "members": [{"member": "NiSi(010)", "note": "With shared crowding, 523 K. Any metal from the precursor by itself grows at this compound face's rates, though it would soon cover the face, so such growth may be false. As the precursor lands, a ligand already lets go of much of its hold on the metal, so its binding includes that, and its first barriers aren't those of the whole molecule. Whether a search finds such a form is partly chance, and can make similar precursors' binding differ by over 2 eV. The precursor's carbon has no sink in the model's main runs, so any that stays shuts the face, and limits the growth by assumption. A lack of deposition by the precursor alone, or a window's upper end, is therefore no sign that it's stable. In the other limit, if its carbon can also become graphite with no barrier, which may be too easy, the precursor alone first goes on depositing at 175 °C in rev-vdW-DF2. Only bare C atoms and chains become graphite, so any other fragments can jam the face, and delay that by over 100 K. Near or below the simulated amounts of Ni*, DFT's layers rebuild the face or react, so their saturation is unsure, and a real face may go on reacting.", "rev-vdW-DF2": 448.0, "r²SCAN+rVV10": 473.0, "optB88-vdW": 473.0, "RPBE": 498.0}, {"member": "NiSi(111)", "note": "No temperature can be given in rev-vdW-DF2, r²SCAN+rVV10 and optB88-vdW. With shared crowding, 923 K. The precursor's carbon has no sink in the model's main runs, so any that stays shuts the face, and limits the growth by assumption. A lack of deposition by the precursor alone, or a window's upper end, is therefore no sign that it's stable. In the other limit, if its carbon can also become graphite with no barrier, which may be too easy, the precursor alone still stops up to 650 °C in rev-vdW-DF2. Other residues, or fragments that don't reach bare C, can still shut the face, so that is no sign of stability either.", "RPBE": 923.0}, {"member": "NiSi₂(111)", "note": "No temperature can be given in RPBE. Any metal from the precursor by itself grows at this compound face's rates, though it would soon cover the face, so such growth may be false. The precursor's carbon has no sink in the model's main runs, so any that stays shuts the face, and limits the growth by assumption. A lack of deposition by the precursor alone, or a window's upper end, is therefore no sign that it's stable. In the other limit, if its carbon can also become graphite with no barrier, which may be too easy, the precursor alone first goes on depositing at 550 °C in rev-vdW-DF2. Only bare C atoms and chains become graphite, so any other fragments can jam the face, and delay that by over 100 K.", "rev-vdW-DF2": 823.0, "r²SCAN+rVV10": 873.0, "optB88-vdW": 848.0}, {"member": "δ-Ni₂Si(100)", "note": "With shared crowding, 673 K. Any metal from the precursor by itself grows at this compound face's rates, though it would soon cover the face, so such growth may be false. As the precursor lands, a ligand already lets go of much of its hold on the metal, so its binding includes that, and its first barriers aren't those of the whole molecule. Whether a search finds such a form is partly chance, and can make similar precursors' binding differ by over 2 eV. The precursor's carbon has no sink in the model's main runs, so any that stays shuts the face, and limits the growth by assumption. A lack of deposition by the precursor alone, or a window's upper end, is therefore no sign that it's stable. In the other limit, if its carbon can also become graphite with no barrier, which may be too easy, the precursor alone first goes on depositing at 475 °C in rev-vdW-DF2. Only bare C atoms and chains become graphite, so any other fragments can jam the face, and delay that by over 100 K.", "rev-vdW-DF2": 748.0, "r²SCAN+rVV10": 773.0, "optB88-vdW": 748.0, "RPBE": 748.0}], "agreement": {"margin": 25.0, "all methods but RPBE": {"on_each_member's_sign": {"agree": 3, "disagree": 0}, "on_each_pair's_order": {"agree": 3, "disagree": 0}}, "all methods": {"on_each_member's_sign": {"agree": 3, "disagree": 0}, "on_each_pair's_order": {"agree": 3, "disagree": 0}}, "r²SCAN+rVV10 against rev-vdW-DF2": {"on_each_member's_sign": {"agree": 3, "disagree": 0}, "on_each_pair's_order": {"agree": 3, "disagree": 0}, "mean_difference": 33.3, "mean_absolute_difference_as_percent_of_the_mean_size": 5.0, "mean_absolute_difference_in_changes_between_members_as_percent_of_their_mean_size": 6.7}, "optB88-vdW against rev-vdW-DF2": {"on_each_member's_sign": {"agree": 3, "disagree": 0}, "on_each_pair's_order": {"agree": 3, "disagree": 0}, "mean_difference": 16.7, "mean_absolute_difference_as_percent_of_the_mean_size": 2.5, "mean_absolute_difference_in_changes_between_members_as_percent_of_their_mean_size": 6.7}, "RPBE against rev-vdW-DF2": {"on_each_member's_sign": {"agree": 2, "disagree": 0}, "on_each_pair's_order": {"agree": 1, "disagree": 0}, "mean_difference": 25.0, "mean_absolute_difference_as_percent_of_the_mean_size": 4.2, "mean_absolute_difference_in_changes_between_members_as_percent_of_their_mean_size": 16.7}}}, {"quantity": "the width of the film's window of self-limited growth up to 400 °C, in K (25 for each temperature in it)", "methods_and_checks": ["Our own mean-field simulations of thermal ALD on one face of the film, every 25 °C from 50 to 650 °C, with rate constants from plane-wave DFT: rev-vdW-DF2's structures and vibrations, and each functional's single points. Doses are 10 Pa of the precursor for 2 s and 100 Pa of each co-reactant for 10 s. optB88-vdW is close kin to rev-vdW-DF2, and RPBE has no dispersion, which can give a molecule a false barrier to landing. The model has only the film's own surface and buries free carbon only where a quantity says so, so it can miss the decomposition that ends a real window. It assumes that by-products never return, so that an uphill cycle can run, that a dose of Si or B limits itself, and that just one layer of a compound film can react in a cycle, and mixes freely. It also assumes that H and a co-reactant's own species don't crowd the precursor's, though in DFT's layers they do. Many windows rest on that, so a note gives rev-vdW-DF2's value with shared crowding where it differs. Each cycle has its own list of steps, whose choice can change a carbon-bearing precursor's growth hundreds of times, and decide whether there is any. A full layer can jam, since a step's products need their whole size in it, which can give a false lack of growth. Growth can be very sensitive to those sizes: making one residue 7% smaller cut one cycle's a hundredfold, and giving fragments that differ only in H their own sizes, in place of one, moved some onsets by over 200 K, in several functionals alike. Growth counts as the film's where it's near its composition, the precursor doesn't go on depositing with its residues, and no one foreign solid stays favoured, with over one atom a nm² of its foreign elements on the face, through all the doses (in unlimited growth, the precursor's) of the last cycle, or of most of the last ones where they swing. One usually is after some dose, so a real film may be impure. Growth doesn't count as self-limited where a longer dose of the precursor, or of a co-reactant with Al or Zn, was found to raise the deposit steeply, to several layers. All four functionals put every checked deposition from a halide, a carbonyl or RuO4 too far uphill, by about half of its enthalpy's mean size, so a lack of growth, or etching, may be false even where they agree. This model missed our pass mark against published processes (70% of each outcome right, and temperatures within 50 K, better than guessing their median and 75% in order). So did an earlier version, whose cases guided its changes. It ran at its own doses, on flat faces, and is fitted to no case, but wasn't built blind to any. Growth counted, self-limited or not, at any temperature that the paper tried, unless one foreign solid stayed favoured. The figures are rev-vdW-DF2's. Its new cases are too few for a pass. Of 6 processes that grew the metal, it grew it in 3, but all of those are just old cases with one more dose. In 6 that grew an oxide or a nitride, it grew no metal, but nothing else either. For 7 precursors, its temperatures of decomposition were a mean 219 K from the published ones (42% of the absolute temperature; +162 K with its sign), or 120 K (23%; +40 K) if their carbon can become graphite, against 85 K for guessing their median. Many of the published ones are only upper bounds, and one is disputed. On the old cases, which are no test of the changes, it grew the metal in 19 of the 24 that did (RPBE in 4, and rev-vdW-DF2 in 2 if every adsorbate crowds every other), and wrongly in 3 of the 11 that didn't. It was off by 78 K (16%; +58 K) in 18 lowest reported temperatures of growth, against 47 K for guessing, and by 267 K (50%; +255 K) in 8 of decomposition, or 126 K (24%; +37 K) with graphite, against 86 K. Temperatures outside 50 to 650 °C count as those ends, and without graphite 9 of the 15 precursors didn't decompose below 650 °C. Most of the processes that grew the metal burn the ligands of Ru, Rh or Ir, and none confirms the model's growth from a chloride, or of a silicide or an aluminide. The model also missed our pass mark on published processes for Co, Cu, Ni, Pt, W and four nitrides, with no silicide or aluminide among them. They were listed beforehand, but the model was then changed after runs on closely related cycles, and a few weren't calculated. In rev-vdW-DF2 it grew the metal in 13 of 15 that did (7 if every adsorbate crowds every other, and 4 in RPBE), though two of those were only a Cu precursor's own decomposition. The count stayed at 13 until more of nitrogen's steps were added, which made it 14, but that came after these results had been seen, so the gain is no test. It grew the metal in just 2 of 12 more that had been set aside as poorer tests. It grew a conducting nitride in 2 of 10 that did, and only from 450 °C. Of 28 that gave an oxide, another nitride or nothing, it wrongly grew the conductor in 11 (4 with that crowding), and nothing in 14. With O₂ or O₃ as the only co-reactant, all 12 processes of Co, Cu, Ni and W really gave oxides, but it gave the metal in 7. It was off by a mean 122 K (23% of the absolute temperature; +89 K with its sign) in 11 lowest reported temperatures of growth, most of all on the nitrides, against 79 K for guessing their median. In 11 temperatures of decomposition, many only bounds and none on Cu or Ni, it was off by 264 K (51%; +264 K), or 135 K (26%; +84 K) with graphite, against 66 K. Those figures count as 650 °C the 2 that didn't grow below that, and the 7 that didn't decompose (1 with graphite)."], "members": [{"member": "NiSi(010)", "note": "Any metal from the precursor by itself grows at this compound face's rates, though it would soon cover the face, so such growth may be false. As the precursor lands, a ligand already lets go of much of its hold on the metal, so its binding includes that, and its first barriers aren't those of the whole molecule. Whether a search finds such a form is partly chance, and can make similar precursors' binding differ by over 2 eV. The precursor's carbon has no sink in the model's main runs, so any that stays shuts the face, and limits the growth by assumption. A lack of deposition by the precursor alone, or a window's upper end, is therefore no sign that it's stable. In the other limit, if its carbon can also become graphite with no barrier, which may be too easy, the precursor alone first goes on depositing at 175 °C in rev-vdW-DF2. Only bare C atoms and chains become graphite, so any other fragments can jam the face, and delay that by over 100 K. Growth counts as self-limited at 450 to 475 °C in RPBE, though it's unlimited at a lower temperature. Only thresholds tell the two apart, so it may still rise in step with the dose. In rev-vdW-DF2 at 375 to 400 °C a dose converts or removes nearly all of the main solid in the one layer within reach, so with a deeper reach it might go on. Near or below the simulated amounts of Ni*, DFT's layers rebuild the face or react, so their saturation is unsure, and a real face may go on reacting.", "rev-vdW-DF2": 0.0, "r²SCAN+rVV10": 0.0, "optB88-vdW": 0.0, "RPBE": 0.0}, {"member": "NiSi(111)", "note": "The precursor's carbon has no sink in the model's main runs, so any that stays shuts the face, and limits the growth by assumption. A lack of deposition by the precursor alone, or a window's upper end, is therefore no sign that it's stable. In the other limit, if its carbon can also become graphite with no barrier, which may be too easy, the precursor alone still stops up to 650 °C in rev-vdW-DF2. Other residues, or fragments that don't reach bare C, can still shut the face, so that is no sign of stability either. ", "rev-vdW-DF2": 0.0, "r²SCAN+rVV10": 0.0, "optB88-vdW": 0.0, "RPBE": 0.0}, {"member": "NiSi₂(111)", "note": "With shared crowding, 0 K. At 375 °C rev-vdW-DF2 favours solid C after Ni(CH2CHCH2)Cp, by 1.24 eV an atom. The model keeps such atoms on top, for another dose to remove, so a real film may be less pure, or that solid. Any metal from the precursor by itself grows at this compound face's rates, though it would soon cover the face, so such growth may be false. The precursor's carbon has no sink in the model's main runs, so any that stays shuts the face, and limits the growth by assumption. A lack of deposition by the precursor alone, or a window's upper end, is therefore no sign that it's stable. In the other limit, if its carbon can also become graphite with no barrier, which may be too easy, the precursor alone first goes on depositing at 550 °C in rev-vdW-DF2. Only bare C atoms and chains become graphite, so any other fragments can jam the face, and delay that by over 100 K. In rev-vdW-DF2 at 325 °C a dose converts or removes nearly all of the main solid in the one layer within reach, so with a deeper reach it might go on.", "rev-vdW-DF2": 25.0, "r²SCAN+rVV10": 0.0, "optB88-vdW": 0.0, "RPBE": 0.0}, {"member": "δ-Ni₂Si(100)", "note": "Any metal from the precursor by itself grows at this compound face's rates, though it would soon cover the face, so such growth may be false. As the precursor lands, a ligand already lets go of much of its hold on the metal, so its binding includes that, and its first barriers aren't those of the whole molecule. Whether a search finds such a form is partly chance, and can make similar precursors' binding differ by over 2 eV. The precursor's carbon has no sink in the model's main runs, so any that stays shuts the face, and limits the growth by assumption. A lack of deposition by the precursor alone, or a window's upper end, is therefore no sign that it's stable. In the other limit, if its carbon can also become graphite with no barrier, which may be too easy, the precursor alone first goes on depositing at 475 °C in rev-vdW-DF2. Only bare C atoms and chains become graphite, so any other fragments can jam the face, and delay that by over 100 K. Near or below the simulated amounts of Si*, DFT's layers rebuild the face or react, so their saturation is unsure, and a real face may go on reacting.", "rev-vdW-DF2": 0.0, "r²SCAN+rVV10": 0.0, "optB88-vdW": 0.0, "RPBE": 0.0}], "agreement": {"margin": 25.0, "all methods but RPBE": {"on_each_member's_sign": {"agree": 0, "disagree": 0, "too_close_to_tell": 4}, "on_each_pair's_order": {"agree": 0, "disagree": 0, "too_close_to_tell": 6}}, "all methods": {"on_each_member's_sign": {"agree": 0, "disagree": 0, "too_close_to_tell": 4}, "on_each_pair's_order": {"agree": 0, "disagree": 0, "too_close_to_tell": 6}}, "r²SCAN+rVV10 against rev-vdW-DF2": {"on_each_member's_sign": {"agree": 0, "disagree": 0, "too_close_to_tell": 4}, "on_each_pair's_order": {"agree": 0, "disagree": 0, "too_close_to_tell": 6}, "mean_difference": -6.25, "mean_absolute_difference_as_percent_of_the_mean_size": null, "mean_absolute_difference_in_changes_between_members_as_percent_of_their_mean_size": null}, "optB88-vdW against rev-vdW-DF2": {"on_each_member's_sign": {"agree": 0, "disagree": 0, "too_close_to_tell": 4}, "on_each_pair's_order": {"agree": 0, "disagree": 0, "too_close_to_tell": 6}, "mean_difference": -6.25, "mean_absolute_difference_as_percent_of_the_mean_size": null, "mean_absolute_difference_in_changes_between_members_as_percent_of_their_mean_size": null}, "RPBE against rev-vdW-DF2": {"on_each_member's_sign": {"agree": 0, "disagree": 0, "too_close_to_tell": 4}, "on_each_pair's_order": {"agree": 0, "disagree": 0, "too_close_to_tell": 6}, "mean_difference": -6.25, "mean_absolute_difference_as_percent_of_the_mean_size": null, "mean_absolute_difference_in_changes_between_members_as_percent_of_their_mean_size": null}}}]}